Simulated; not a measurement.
{"property": "how strain changes a point defect's energies", "host": "germanium", "formula": "Ge", "defect": "In on a site of Ge paired with a vacancy of Ge", "symbol": "In_Ge–v_Ge", "method": "Plane-wave PAW DFT, in a supercell of 256 sites with one k-point away from Γ, Gaussian smearing of 0.01 eV and no symmetry, at 0 K and without vibrations, dispersion or spin–orbit coupling. Each charge starts from its own lowest site, structure and spin, which a search of many sites, rebonded shapes and random moves had found in r²SCAN and HSE06, without strain and with an older build. Other low shapes or spins were tried again here, and any that came lower was taken. HSE06 relaxed the atoms to 0.005 eV/Å without strain, and to 0.01 at each strain of the series. DD-r²SCAN and r²SCAN each moved the atoms again, without strain. Each method has its own lattice and elastic constants, and its cutoff's middle is 390 eV in HSE06, 450 eV in DD-r²SCAN and 450 eV in r²SCAN. DD-r²SCAN is a dielectric-dependent global hybrid on r²SCAN, whose 5.8% of exact exchange is the inverse of r²SCAN's optical permittivity. Each relaxed cell was searched for lower electronic states, with an open shell's net spin held. A strained one starts from the unstrained structure and magnetic order, so another form may come lower under strain. Dipoles come from the stress less the perfect supercell's, averaged over the defect's own symmetry. Charged formation energies have Kumagai and Oba's correction, with r²SCAN's static permittivity and its slope in the strain. Their dipoles take the band edge's own slope, in place of the program's estimated offset.", "known_error": "Against measurements, and as a share of their mean size, HSE06 missed the volumes of 12 dopants in Si, Ge, GaAs and diamond by 20% on average, the pressure shifts of 16 levels in Si, Ge, GaAs and InP by 19%, and the traceless dipoles of 6 defects in Si and diamond by 26%, with every clear sign right. Most of those levels' shifts are largely the band's own. No other host was checked, and so no oxide or nitride.", "definitions": "Strain and stress are positive in tension. The conventional cell's a lies along x and its b in the plane of x and y, and tensors are listed as xx, yy, zz, yz, xz and xy. The elastic dipole is minus the formation energy's slope in the strain, with the atoms' chemical potentials fixed. The relaxation volume is that energy's slope in the pressure, where 1 Å³ is 6.24 meV/GPa. It's the crystal's change of volume at a fixed number of sites. An atom's listed neighbours are only its nearest, and may leave out bonds that are over about a tenth longer. So these volumes and the series leave out the new site that a vacancy's atom may take elsewhere, which its formation volume and enthalpy would include. A charged defect's values depend on where its electrons go, and have the Fermi level tied to the valence band's top unless they name the conduction band. Where a strain splits either edge, dipoles and slopes take its mean, while the series takes the highest valence state and the lowest conduction one. Germanium's gap and conduction edge are taken at L, as in the real crystal, though a method can put Γ lower. Under biaxial strain the crystal is a film on the named plane with a free face, and under uniaxial stress a bar along the named direction with free sides, both by linear elasticity. Slopes are for the printed orientation under each equivalent plane or direction. The series takes at each sign the one that lowers the energy most, as if the defect could turn. Each charge is oriented and turned by itself, so the difference of two charges' printed slopes needn't be a level's.", "notes": ["In this host relaxation volumes, and the slopes that follow from them, depend on the supercell's size. In r²SCAN a larger supercell changed 9 of 13 tested states' relaxation volumes in this host by 12 to 36%.", "At the charge -1: Another spin lay close in the search, so the spin is uncertain.", "By the search it can also take the charge -3, at which it wasn't strained."], "host_crystal": {"space_group": "Fd-3m", "a_b_c_Å": {"HSE06": [5.686, 5.686, 5.686], "DD-r²SCAN": [5.667, 5.667, 5.667], "r²SCAN": [5.676, 5.676, 5.676]}, "volume_per_atom_Å3": {"HSE06": 22.98, "DD-r²SCAN": 22.75, "r²SCAN": 22.86}, "bulk_modulus_GPa": {"HSE06": 72, "DD-r²SCAN": 74, "r²SCAN": 72}, "elastic_constants_in_HSE06_GPa": {"C11": 128, "C12": 44, "C44": 68}, "band_gap_eV": {"HSE06": 0.74, "DD-r²SCAN": 0.67, "r²SCAN": 0.43}, "gap_under_pressure_meV_per_GPa": {"HSE06": 50.6, "DD-r²SCAN": 48.3, "r²SCAN": 46.5}, "dipole_to_add_per_unit_charge_for_the_conduction_band_in_HSE06_eV": [3.7, 3.7, 3.7, 0.0, 0.0, 0.0]}, "states": [{"charge": 0, "net_spin_μB": 1, "structure_in_HSE06": {"point_group_within_0.04_Å": "2/m", "in_words": "One In lies between the sites, with 6 Ge at 2.89 to 2.93 Å. A site of Ge, which in the perfect crystal has 4 neighbours at a mean 2.46 Å, is empty, with 3 Ge at 2.30 to 2.33 Å from its middle. A second has the same distances. The largest moments, in μB, are 0.10 on Ge and 0.10 on Ge.", "nearest_atoms_Å": ["In 0.00 0.00 0.00", "Ge -1.97 -0.72 1.99", "Ge 1.97 0.72 -1.99", "Ge 1.97 -2.00 0.72", "Ge -1.97 2.00 -0.72", "Ge 0.73 2.01 2.00", "Ge -0.73 -2.01 -2.00"]}, "Bader_charges_and_volumes_in_HSE06": "In +0.47 e and 24.2 Å³", "elastic_dipole_eV": {"HSE06": [-8.4, -6.8, -6.8, -6.2, 3.1, 3.1], "DD-r²SCAN": [-8.4, -6.8, -6.8, -6.3, 3.0, 3.0], "r²SCAN": [-8.2, -6.7, -6.7, -6.1, 2.9, 2.9]}, "relaxation_volume_Å3": {"HSE06": -16.3, "DD-r²SCAN": -15.9, "r²SCAN": -16.0}, "slopes_of_the_formation_energy": {"meV_per_%_of_biaxial_strain": {"(0 0 1), (0 1 0)": {"HSE06": 105, "DD-r²SCAN": 104, "r²SCAN": 102}, "(1 0 0)": {"HSE06": 78, "DD-r²SCAN": 77, "r²SCAN": 76}}, "meV_per_%_of_strain_under_uniaxial_stress": {"[1 1 0], [1 0 1]": {"HSE06": 20, "DD-r²SCAN": 21, "r²SCAN": 21}, "[1 -1 0], [1 0 -1]": {"HSE06": 83, "DD-r²SCAN": 82, "r²SCAN": 79}, "[0 1 1]": {"HSE06": 102, "DD-r²SCAN": 102, "r²SCAN": 99}, "[0 1 -1]": {"HSE06": -25, "DD-r²SCAN": -26, "r²SCAN": -25}}}}, {"charge": -1, "net_spin_μB": 2, "structure_in_HSE06": {"point_group_within_0.04_Å": "-3m", "in_words": "One In lies between the sites, with 6 Ge at 2.89 Å. A site of Ge, which in the perfect crystal has 4 neighbours at a mean 2.46 Å, is empty, with 3 Ge at 2.29 Å from its middle. A site of Ge, which in the perfect crystal has 4 neighbours at a mean 2.46 Å, is empty, with 3 Ge at 2.30 Å from its middle. The largest moments, in μB, are 0.12 on Ge, 0.12 on Ge, 0.12 on Ge and 0.12 on Ge.", "nearest_atoms_Å": ["In 0.00 0.00 0.00", "Ge 1.98 -1.98 0.72", "Ge 0.72 1.98 1.98", "Ge -1.98 1.98 -0.72", "Ge -1.98 -0.72 1.98", "Ge -0.72 -1.98 -1.98", "Ge 1.98 0.72 -1.98"]}, "Bader_charges_and_volumes_in_HSE06": "In +0.53 e and 23.4 Å³", "elastic_dipole_eV": {"HSE06": [-7.2, -7.2, -7.2, -5.2, 5.2, 5.2], "DD-r²SCAN": [-7.2, -7.2, -7.2, -5.2, 5.2, 5.2], "r²SCAN": [-7.1, -7.1, -7.1, -5.0, 5.0, 5.0]}, "relaxation_volume_Å3": {"HSE06": -16.0, "DD-r²SCAN": -15.7, "r²SCAN": -15.9}, "relaxation_volume_with_the_Fermi_level_at_the_conduction_band_Å3": {"HSE06": -24.1, "DD-r²SCAN": -23.4, "r²SCAN": -23.3}, "slopes_of_the_formation_energy": {"meV_per_%_of_biaxial_strain": {"(0 0 1), (0 1 0), (1 0 0)": {"HSE06": 94, "DD-r²SCAN": 94, "r²SCAN": 93}}, "meV_per_%_of_strain_under_uniaxial_stress": {"[1 1 0], [1 0 1], [0 1 -1]": {"HSE06": -7, "DD-r²SCAN": -6, "r²SCAN": -6}, "[1 -1 0], [1 0 -1], [0 1 1]": {"HSE06": 99, "DD-r²SCAN": 99, "r²SCAN": 96}}}}, {"charge": -2, "net_spin_μB": 1, "structure_in_HSE06": {"point_group_within_0.04_Å": "2/m", "in_words": "One In lies between the sites, with 6 Ge at 2.85 to 2.89 Å. A site of Ge, which in the perfect crystal has 4 neighbours at a mean 2.46 Å, is empty, with 3 Ge at 2.26 to 2.30 Å from its middle. A second has the same distances. The largest moments, in μB, are 0.13 on Ge and 0.13 on Ge.", "nearest_atoms_Å": ["In 0.00 0.00 0.00", "Ge 1.94 -0.71 1.97", "Ge -1.94 0.71 -1.97", "Ge -1.94 -1.97 0.71", "Ge 1.94 1.97 -0.71", "Ge 0.72 -1.98 -1.98", "Ge -0.72 1.98 1.98"]}, "Bader_charges_and_volumes_in_HSE06": "In +0.60 e and 22.5 Å³", "elastic_dipole_eV": {"HSE06": [-7.7, -5.9, -5.9, -8.0, -5.0, -5.0], "DD-r²SCAN": [-7.7, -5.9, -5.9, -8.1, -5.0, -5.0], "r²SCAN": [-7.6, -5.9, -5.9, -7.9, -4.8, -4.8]}, "relaxation_volume_Å3": {"HSE06": -14.4, "DD-r²SCAN": -14.1, "r²SCAN": -14.4}, "relaxation_volume_with_the_Fermi_level_at_the_conduction_band_Å3": {"HSE06": -30.6, "DD-r²SCAN": -29.6, "r²SCAN": -29.3}, "slopes_of_the_formation_energy": {"meV_per_%_of_biaxial_strain": {"(0 0 1), (0 1 0)": {"HSE06": 95, "DD-r²SCAN": 95, "r²SCAN": 94}, "(1 0 0)": {"HSE06": 64, "DD-r²SCAN": 64, "r²SCAN": 64}}, "meV_per_%_of_strain_under_uniaxial_stress": {"[1 1 0], [1 0 1]": {"HSE06": 97, "DD-r²SCAN": 98, "r²SCAN": 95}, "[1 -1 0], [1 0 -1]": {"HSE06": -5, "DD-r²SCAN": -4, "r²SCAN": -3}, "[0 1 1]": {"HSE06": 113, "DD-r²SCAN": 114, "r²SCAN": 112}, "[0 1 -1]": {"HSE06": -51, "DD-r²SCAN": -51, "r²SCAN": -50}}}}], "levels": [{"transition": "(0/-1)", "above_the_valence_band_eV": {"HSE06": 0.17, "DD-r²SCAN": 0.14, "r²SCAN": 0.07}, "growth_of_its_distance_from_the_valence_band_meV_per_GPa": {"HSE06": 2, "DD-r²SCAN": 1, "r²SCAN": 1}, "growth_of_its_distance_from_the_conduction_band_meV_per_GPa": {"HSE06": 49, "DD-r²SCAN": 47, "r²SCAN": 46}}, {"transition": "(-1/-2)", "above_the_valence_band_eV": {"HSE06": 0.43, "DD-r²SCAN": 0.39, "r²SCAN": 0.3}, "growth_of_its_distance_from_the_valence_band_meV_per_GPa": {"HSE06": 10, "DD-r²SCAN": 10, "r²SCAN": 9}, "growth_of_its_distance_from_the_conduction_band_meV_per_GPa": {"HSE06": 40, "DD-r²SCAN": 39, "r²SCAN": 37}}], "agreement_of_the_methods": "Each of the defect's volumes and slopes has 3 methods. Of the 21 that aren't close to zero, they agree on every sign, and their range is a median 3% of the largest size. They agree on the order of the charges' volumes.", "series_in_HSE06": {"hydrostatic_pressure": {"volume_change_%": [-1.5, 0.0, 1.5], "pressure_GPa": [1.13, 0.0, -1.04], "band_gap_eV": [0.796, 0.74, 0.686], "charge_0": {"change_in_formation_energy_meV": [-118, 0, 103], "mean_distance_from_In_to_its_6_nearest_Ge_Å": [2.885, 2.909, 2.933], "mean_distance_from_an_empty_site_of_Ge_to_its_neighbours_less_any_that_has_left_its_site_Å": [2.288, 2.311, 2.334]}, "charge_-1": {"change_in_formation_energy_meV": [-116, 0, 102], "mean_distance_from_In_to_its_6_nearest_Ge_Å": [2.869, 2.889, 2.912], "mean_distance_from_an_empty_site_of_Ge_to_its_neighbours_less_any_that_has_left_its_site_Å": [2.276, 2.295, 2.316]}, "charge_-2": {"change_in_formation_energy_meV": [-106, 0, 91], "mean_distance_from_In_to_its_6_nearest_Ge_Å": [2.846, 2.867, 2.888], "mean_distance_from_an_empty_site_of_Ge_to_its_neighbours_less_any_that_has_left_its_site_Å": [2.255, 2.274, 2.294]}, "(0/-1)_above_the_valence_band_eV": [0.167, 0.166, 0.164], "(-1/-2)_above_the_valence_band_eV": [0.437, 0.426, 0.416]}, "biaxial_strain_on_(0 0 1)_unless_another_is_named": {"strain_%": [-2.0, -1.0, 0.0, 1.0, 2.0], "stress_GPa": [-3.05, -1.47, 0.0, 1.36, 2.62], "volume_change_per_unit_strain": 1.3, "band_gap_eV": [0.715, 0.735, 0.74, 0.598, 0.45], "rise_of_the_valence_top_beyond_its_mean_slope_meV": [101, 48, 0, 91, 179], "what_spin–orbit_coupling_would_add_to_that_rise_meV": [1, 0, 0, -35, -54], "charge_0": {"plane": ["(0 0 1)", "(0 0 1)", null, "(1 0 0)", "(1 0 0)"], "change_in_formation_energy_meV": [-317, -135, 0, 62, 93], "mean_distance_from_In_to_its_6_nearest_Ge_Å": [2.866, 2.887, 2.909, 2.93, 2.951], "mean_distance_from_an_empty_site_of_Ge_to_its_neighbours_less_any_that_has_left_its_site_Å": [2.268, 2.29, 2.311, 2.33, 2.349]}, "charge_-1": {"change_in_formation_energy_meV": [-358, -159, 0, -12, -51], "mean_distance_from_In_to_its_6_nearest_Ge_Å": [2.85, 2.87, 2.889, 2.909, 2.93], "mean_distance_from_an_empty_site_of_Ge_to_its_neighbours_less_any_that_has_left_its_site_Å": [2.258, 2.277, 2.295, 2.313, 2.332]}, "charge_-2": {"plane": ["(0 0 1)", "(0 0 1)", null, "(1 0 0)", "(1 0 0)"], "change_in_formation_energy_meV": [-495, -221, 0, -128, -273], "mean_distance_from_In_to_its_6_nearest_Ge_Å": [2.83, 2.848, 2.867, 2.886, 2.906], "mean_distance_from_an_empty_site_of_Ge_to_its_neighbours_less_any_that_has_left_its_site_Å": [2.237, 2.255, 2.274, 2.291, 2.308]}, "(0/-1)_above_the_valence_band_eV": [0.125, 0.141, 0.166, 0.092, 0.021], "(-1/-2)_above_the_valence_band_eV": [0.289, 0.365, 0.426, 0.31, 0.205]}, "uniaxial_stress_along_[1 1 0]_unless_another_is_named": {"strain_%": [-1.0, 0.0, 1.0], "stress_GPa": [-1.42, 0.0, 1.35], "volume_change_per_unit_strain": 0.64, "band_gap_eV": [0.639, 0.74, 0.616], "rise_of_the_valence_top_beyond_its_mean_slope_meV": [68, 0, 44], "what_spin–orbit_coupling_would_add_to_that_rise_meV": [-27, 0, -12], "charge_0": {"direction": ["[0 1 1]", null, "[0 1 -1]"], "change_in_formation_energy_meV": [-110, 0, -32], "mean_distance_from_In_to_its_6_nearest_Ge_Å": [2.898, 2.909, 2.918], "mean_distance_from_an_empty_site_of_Ge_to_its_neighbours_less_any_that_has_left_its_site_Å": [2.306, 2.311, 2.325]}, "charge_-1": {"direction": ["[1 -1 0]", null, "[1 1 0]"], "change_in_formation_energy_meV": [-175, 0, -57], "mean_distance_from_In_to_its_6_nearest_Ge_Å": [2.88, 2.889, 2.899], "mean_distance_from_an_empty_site_of_Ge_to_its_neighbours_less_any_that_has_left_its_site_Å": [2.291, 2.295, 2.309]}, "charge_-2": {"direction": ["[0 1 1]", null, "[0 1 -1]"], "change_in_formation_energy_meV": [-259, 0, -140], "mean_distance_from_In_to_its_6_nearest_Ge_Å": [2.856, 2.867, 2.874], "mean_distance_from_an_empty_site_of_Ge_to_its_neighbours_less_any_that_has_left_its_site_Å": [2.27, 2.274, 2.287]}, "(0/-1)_above_the_valence_band_eV": [0.1, 0.166, 0.14], "(-1/-2)_above_the_valence_band_eV": [0.342, 0.426, 0.343]}}, "run_times": ["HSE06 relaxation and search for lower states of the perfect supercell, in the DFT code (256 atoms): 84 s on one H200.", "HSE06 relaxation and search for lower states, in the DFT code, 3 runs (255 atoms): 157 to 315 s each on one H100.", "HSE06 relaxations and searches for lower states under strain of the perfect supercell, in the DFT code, 7 runs (256 atoms): 146 to 285 s each on one H200.", "HSE06 relaxations and searches for lower states under strain, in the DFT code, 3 runs (255 atoms): 658 to 829 s each on one H100.", "r²SCAN relaxation and search for lower states of the perfect supercell, in the DFT code (256 atoms): 252 s on 32 vCPUs (AMD EPYC).", "r²SCAN relaxation, in the DFT code (255 atoms): 417 s on 16 vCPUs (Intel Xeon 6975P-C).", "r²SCAN relaxation, in the DFT code (255 atoms): 293 s on 32 vCPUs (Intel Xeon 6975P-C).", "HSE06 relaxation, in the DFT code, 2 runs (255 atoms): 25 to 42 s each on one H100.", "DD-r²SCAN relaxation and search for lower states of the perfect supercell, in the DFT code (256 atoms): 108 s on one H200.", "DD-r²SCAN relaxation and search for lower states, in the DFT code, 3 runs (255 atoms): 129 to 211 s each on one H100.", "r²SCAN relaxation and search for lower states, in the DFT code, 3 runs (255 atoms): 1,146 to 2,473 s each on 32 vCPUs (AMD EPYC 9755)."]}